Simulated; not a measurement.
{"material": "P6/mmm LaZn₅(11-21) on Fm-3m LaP(100)", "family": "metals on semiconductors and insulators", "design": {"substrate": "LaP", "film": "LaZn5", "fit": 1}, "method": "One abrupt interface between two stoichiometric slabs in vacuum, at 0 K, with the film strained to the substrate. Indices are on the axes of each space group's standard setting. Each crystal was relaxed beforehand in r²SCAN+rVV10 in VASP. The learned potential PET-MAD ranked its faces and endings, and with D3 chose the arrangement, and but for magnetic metals and some other magnets set the film's thinning and inner displacements and each slab's far face, which DFT holds as they are. r²SCAN+rVV10 in our DFT code (PAW, 480 eV, dipole correction) relaxed up to 6 Å on each side of the interface, and the same atoms of each slab alone, for up to three pairs of endings. The values are those of the pair with the highest work of separation less the cost of its two cuts, which is the potential's less what the bare slabs gain in DFT. Band edges are those of the unstrained bulk crystals in HSE06, plus any spin–orbit shift from r²SCAN in VASP, lined up by the atoms' potentials in each slab's middle, and followed to the interface along any field there.", "check_against_measurements": {"summary": "The barriers were compared with published measurements on 249 pairs, whatever face was measured and with a pair's two barriers related by its measured gap, and were 0.45 eV off for electrons and 0.53 for holes (root mean square), with the largest misses on wide gaps. Their differences between two substrates under one metal beat predicting none, though for electrons only narrowly without the gaps of over 5 eV, but those between two metals on one substrate didn't: they were 0.44 eV off against 0.38, though 70% of those measured at 0.2 eV or more had the right sign. The works were compared with those of 62 pairs, mostly from liquid drops on ceramics or glass and then raised by 28% (the median by which the solid metals' calculated surface energies exceed their liquids' measured surface tensions), and were 0.76 J/m² too high on average, most of all on nitrides, SiC and diamond, and their differences were worse than predicting none (1.04 against 0.54 J/m²). The dipole is unchecked. Where two metals' barriers were calculated to differ by 0.65 eV or more, the measured difference was typically a third of that, so a ranking of metals is the calculation's, and may not hold in real contacts. The 25 electron barriers that were calculated at 0.6 eV or less, with 1.5 eV or more for holes, were 0.5 eV too low on average. About a fifth of the library was added after this comparison: most of its magnets, ordered alloys and semimetals, every crystal of over 24 atoms, and those with Pr, Nd or a noble gas. Eleven electron barriers with those metals, seven of them Cr's, were then 0.77 eV off, or 0.43 without Cr on BN, which was 2.2 eV too low. Three more were stopped unfinished.", "properties": {"electron barrier": {"bar": "missed, with an error in a change of substrate of 0.63 eV, against a bar of 0.40 and 1.31 for predicting no change", "least_change_taken_as_resolved": "0.65 eV"}, "hole barrier": {"bar": "missed, with an error in a change of substrate of 0.80 eV, against a bar of 0.40 and 1.71 for predicting no change", "least_change_taken_as_resolved": "0.8 eV"}}, "failed": {"a barrier's change between two metals on one substrate": "an error of 0.44 eV, against a bar of 0.40 and 0.38 for predicting no change", "work of separation": "an error in a change of 1.04 J/m², against a bar of 0.45 and 0.54 for predicting no change"}}, "known_limit": "Against measurements of liquid metals on crystals with a gap, this method's works of separation did worse than predicting no change. They are those of ideal, clean faces, and can be many times the measured ones, above all on diamond, SiC and nitrides. Our DFT code often warns that a k-mesh, which is shifted off Γ, lacks the crystal's symmetry. For 107 bulk crystals with that warning, the HSE06 gaps were within 0.1 eV of VASP's. Its effect on the slabs is untested.", "warnings": ["Nothing tests how far the two crystals would react in time, or whether this interface could be grown. Other faces, endings or oxygen contents can give very different values."], "caution": "Some of these results are doubtful; see the notes after them.", "substrate": {"formula": "LaP", "space_group": "Fm-3m", "lattice_lengths_A": [6.05, 6.05, 6.05], "face": "(100)", "cells_in_the_ending": 1, "outer_planes_before_relaxing": "LaP, LaP at 3.0 Å", "on_the_relaxed_bare_face": "each element's outermost atom lies at a depth of 0.0 Å for P and 0.0 Å for La", "hse06_gap_eV": 0.07, "r2scan_rvv10_gap_without_spin_orbit_coupling_eV": 0.05, "spin_orbit_coupling_included": true, "bare_ionisation_energy_eV": 3.97, "bare_electron_affinity_eV": 3.9}, "film": {"formula": "LaZn5", "space_group": "P6/mmm", "lattice_lengths_A": [5.41, 5.41, 4.183], "face": "(11-21)", "cells_in_the_ending": 1, "outer_planes_before_relaxing": "Zn, LaZn₄ at 1.1 Å, Zn at 2.3 Å", "on_the_relaxed_bare_face": "each element's outermost atom lies at a depth of 0.0 Å for Zn and 0.6 Å for La", "note": "The lattice lengths are the unstrained crystal's, and the bare levels the strained film's.", "bare_work_function_eV": 3.89}, "fit": "2 cells of LaZn₅(11-21) on 5 of LaP(100), with [11-2-6] along [01-3], in 91.5 Å² and 152 atoms; the film is strained by +2.1% and −4.0% in the plane and +0.7% along its normal", "values": {"electron_barrier_eV": -0.43, "hole_barrier_eV": 0.5, "work_of_separation_J_per_m2": 1.3, "shortest_distance_across_A": 2.4, "interface_dipole_eV": 0.42}, "standard_errors": {"work_of_separation_J_per_m2": 0.01, "electron_barrier_eV": 0.43, "hole_barrier_eV": 0.43, "interface_dipole_eV": 0.43, "shortest_distance_across_A": 0.01}, "definitions": {"electron_barrier_eV": "The substrate's conduction edge less the Fermi level.", "hole_barrier_eV": "The Fermi level less the substrate's valence edge.", "work_of_separation_J_per_m2": "The energy to part the interface into two relaxed slabs, with the film still strained.", "shortest_distance_across_A": "The shortest distance between an atom of the substrate and one of the film.", "interface_dipole_eV": "How far joining raises the film's levels against the substrate's, from where a common vacuum level puts them.", "standard_errors": "Rough allowances for tied endings, a field in a slab, charge in r²SCAN's bands or a semimetal's gap on the k-mesh. They aren't statistical, and leave out the method's own error."}, "search": ["the learned potential PET-MAD, with D3's dispersion, relaxed 32 placings of 2 pairs of endings, and has a work of separation of 1.38 J/m² for this one", "LaP ends, before relaxing and in one cell of its face, in LaP, LaP at 3.0 Å", "LaZn₅ ends, before relaxing and in one cell of its face, in Zn, LaZn₄ at 1.1 Å, Zn at 2.3 Å"], "other_endings": ["in the same DFT with LaZn₅ ending in LaZn₄, Zn at 1.1 Å, LaZn₄ at 2.3 Å, which ranks 0.03 J/m² behind: electron barrier −0.42 eV, hole barrier 0.49 eV, dipole +0.30 eV and work of separation 1.27 J/m², with a bare work function of 3.78 eV for LaZn₅ and Zn–P nearest across (its joined cell's furthest atom, of Zn, moved 0.85 Å; less sure, for charge in r²SCAN's own bands and a negative barrier)", "another pair of endings ties with the first, in this ranking or in the potential's alone, so its values could have come first"], "bonding": "shortest distance across 2.40 Å (Zn–P, the film's atom first); contacts within 1.17 times their covalent radii and 0.7 Å of both atoms' shortest: Zn–P 4.4 per nm² at 2.40–2.50 Å, Zn–La 9.8 per nm² at 2.95–3.62 Å, La–P 1.1 per nm² at 3.20 Å, La–La 2.2 per nm² at 3.45–3.57 Å", "structure": {"cell_A": [[4.278, 8.556, 0.0], [-8.556, 4.278, 0.0], [0.0, 0.0, 50.4]], "symbols": "La P La P La P La P La P La P La P La P La P La P La P La P La P La P La P La P La P La P La P La P La P La P La P La P La P La P La P La P La P La P La P La P La P La P La P La P La P La P La P La P La Zn Zn Zn Zn Zn La Zn Zn Zn Zn Zn La Zn Zn Zn Zn Zn La Zn Zn Zn Zn Zn La Zn Zn Zn Zn Zn La Zn Zn Zn Zn Zn La Zn Zn Zn Zn Zn La Zn Zn Zn Zn Zn La Zn Zn Zn Zn Zn La Zn Zn Zn Zn Zn La Zn Zn Zn Zn Zn La Zn Zn Zn Zn Zn", "substrate_atoms": 80, "positions_from_the_learned_potential_A": [[-2.14, 6.43, 7.57], [-4.28, 4.29, 7.52], [-4.28, 4.29, 10.52], [-2.14, 6.42, 10.48], [-2.14, 6.42, 13.5], [-4.28, 4.28, 13.5], [-4.28, 4.28, 16.52], [-2.14, 6.42, 16.52], [-2.14, 6.42, 19.55], [-4.28, 4.28, 19.55], [-4.28, 4.28, 22.57], [-2.14, 6.42, 22.57], [-2.14, 6.41, 25.57], [-4.29, 4.26, 25.57], [-4.39, 4.2, 28.43], [-2.21, 6.44, 28.63], [-2.14, 10.71, 7.57], [-4.28, 8.56, 7.52], [-4.28, 8.56, 10.52], [-2.14, 10.7, 10.48], [-2.14, 10.69, 13.5], [-4.28, 8.56, 13.5], [-4.28, 8.56, 16.52], [-2.14, 10.69, 16.52], [-2.14, 10.69, 19.55], [-4.28, 8.56, 19.55], [-4.28, 8.56, 22.57], [-2.14, 10.69, 22.57], [-2.13, 10.65, 25.53], [-4.28, 8.54, 25.55], [-4.34, 8.56, 28.46], [-2.12, 10.54, 28.72], [-6.41, 6.43, 7.57], [-0.0, 0.01, 7.52], [0.0, 0.01, 10.52], [-6.42, 6.42, 10.48], [-6.42, 6.42, 13.5], [0.0, 0.0, 13.5], [0.0, 0.0, 16.52], [-6.42, 6.42, 16.52], [-6.42, 6.42, 19.55], [0.0, 0.0, 19.55], [0.0, 0.0, 22.57], [-6.42, 6.42, 22.57], [-6.41, 6.44, 25.53], [-8.54, 4.28, 25.5], [-8.45, 4.25, 28.29], [-6.47, 6.43, 28.87], [2.14, 6.43, 7.57], [-0.0, 4.29, 7.52], [0.0, 4.29, 10.52], [2.13, 6.42, 10.48], [2.14, 6.42, 13.5], [0.0, 4.28, 13.5], [0.0, 4.28, 16.52], [2.14, 6.42, 16.52], [2.14, 6.42, 19.55], [0.0, 4.28, 19.55], [0.0, 4.28, 22.57], [2.14, 6.42, 22.57], [2.14, 6.41, 25.5], [-0.01, 4.27, 25.64], [-0.02, 4.37, 28.61], [2.22, 6.46, 28.42], [-2.14, 2.15, 7.57], [-0.0, 8.56, 7.52], [0.0, 8.56, 10.52], [-2.14, 2.14, 10.48], [-2.14, 2.14, 13.5], [0.0, 8.56, 13.5], [0.0, 8.56, 16.52], [-2.14, 2.14, 16.52], [-2.14, 2.14, 19.55], [0.0, 8.56, 19.55], [0.0, 8.56, 22.57], [-2.14, 2.14, 22.57], [-2.12, 2.16, 25.54], [0.01, 8.56, 25.59], [0.15, 8.55, 28.49], [-2.03, 2.13, 28.8], [-0.79, 10.06, 42.75], [-1.63, 4.99, 42.88], [-4.35, 6.35, 42.88], [-4.09, 8.9, 42.71], [0.25, 6.74, 42.71], [-2.21, 7.22, 41.74], [-3.59, 4.47, 40.49], [-0.08, 8.01, 40.47], [-2.86, 9.4, 40.47], [-0.38, 5.47, 40.5], [-4.71, 7.64, 40.5], [-0.7, 10.25, 39.36], [-2.11, 7.44, 38.21], [-4.92, 8.88, 38.23], [0.74, 6.05, 38.23], [-5.31, 6.39, 38.22], [-1.03, 4.25, 38.22], [-3.48, 4.69, 37.11], [-0.59, 10.47, 35.97], [-1.29, 5.48, 35.97], [-4.16, 6.92, 35.97], [-3.8, 9.41, 35.97], [0.49, 7.27, 35.97], [-2.0, 7.71, 34.82], [-3.37, 4.87, 33.67], [0.18, 8.5, 33.78], [-2.69, 9.97, 33.61], [-0.16, 6.03, 33.76], [-4.43, 8.12, 33.77], [-0.44, 10.7, 32.57], [-1.87, 8.01, 31.43], [-4.65, 9.29, 31.58], [0.79, 6.49, 31.38], [-5.13, 6.86, 31.17], [-0.86, 4.7, 31.68], [-3.02, 5.45, 30.73], [1.35, 3.64, 42.75], [-3.77, 11.4, 42.88], [2.06, 8.48, 42.88], [-1.95, 2.49, 42.71], [-6.17, 4.6, 42.71], [-0.08, 0.8, 41.74], [2.83, 6.61, 40.49], [-6.5, 5.88, 40.47], [-0.72, 2.99, 40.47], [-2.51, 11.89, 40.5], [1.7, 9.78, 40.5], [1.44, 3.83, 39.36], [0.03, 1.02, 38.21], [-2.79, 2.46, 38.23], [-5.68, 3.91, 38.23], [1.11, 8.53, 38.22], [-3.17, 10.66, 38.22], [2.94, 6.83, 37.11], [1.55, 4.06, 35.97], [-3.43, 11.9, 35.97], [2.26, 9.06, 35.97], [-1.66, 2.99, 35.97], [-5.93, 5.13, 35.97], [0.19, 1.27, 34.81], [3.03, 7.07, 33.71], [-6.22, 6.37, 33.57], [-0.46, 3.48, 33.78], [-6.58, 3.87, 33.69], [-2.27, 1.75, 33.63], [1.64, 4.34, 32.47], [0.19, 1.54, 31.38], [-2.74, 2.93, 31.07], [-5.47, 4.36, 31.45], [1.37, 8.95, 31.56], [-3.03, 11.21, 31.03], [2.98, 7.13, 30.59]], "relaxed_positions_A": [[-2.14, 6.43, 7.57], [-4.28, 4.29, 7.52], [-4.28, 4.29, 10.52], [-2.14, 6.42, 10.48], [-2.14, 6.42, 13.5], [-4.28, 4.28, 13.5], [-4.28, 4.28, 16.52], [-2.14, 6.42, 16.52], [-2.14, 6.42, 19.55], [-4.28, 4.28, 19.55], [-4.28, 4.28, 22.57], [-2.14, 6.42, 22.57], [-2.15, 6.43, 25.6], [-4.3, 4.29, 25.6], [-4.47, 4.25, 28.49], [-2.23, 6.47, 28.66], [-2.14, 10.71, 7.57], [-4.28, 8.56, 7.52], [-4.28, 8.56, 10.52], [-2.14, 10.7, 10.48], [-2.14, 10.69, 13.5], [-4.28, 8.56, 13.5], [-4.28, 8.56, 16.52], [-2.14, 10.69, 16.52], [-2.14, 10.69, 19.55], [-4.28, 8.56, 19.55], [-4.28, 8.56, 22.57], [-2.14, 10.69, 22.57], [-2.15, 10.67, 25.56], [-4.3, 8.54, 25.57], [-4.34, 8.61, 28.52], [-2.15, 10.57, 28.6], [-6.41, 6.43, 7.57], [-0.0, 0.01, 7.52], [0.0, 0.01, 10.52], [-6.42, 6.42, 10.48], [-6.42, 6.42, 13.5], [0.0, 0.0, 13.5], [0.0, 0.0, 16.52], [-6.42, 6.42, 16.52], [-6.42, 6.42, 19.55], [0.0, 0.0, 19.55], [0.0, 0.0, 22.57], [-6.42, 6.42, 22.57], [-6.43, 6.46, 25.57], [-8.55, 4.29, 25.52], [-8.5, 4.32, 28.33], [-6.49, 6.46, 28.88], [2.14, 6.43, 7.57], [-0.0, 4.29, 7.52], [0.0, 4.29, 10.52], [2.13, 6.42, 10.48], [2.14, 6.42, 13.5], [0.0, 4.28, 13.5], [0.0, 4.28, 16.52], [2.14, 6.42, 16.52], [2.14, 6.42, 19.55], [0.0, 4.28, 19.55], [0.0, 4.28, 22.57], [2.14, 6.42, 22.57], [2.12, 6.42, 25.54], [-0.02, 4.29, 25.66], [-0.04, 4.42, 28.66], [2.2, 6.49, 28.46], [-2.14, 2.15, 7.57], [-0.0, 8.56, 7.52], [0.0, 8.56, 10.52], [-2.14, 2.14, 10.48], [-2.14, 2.14, 13.5], [0.0, 8.56, 13.5], [0.0, 8.56, 16.52], [-2.14, 2.14, 16.52], [-2.14, 2.14, 19.55], [0.0, 8.56, 19.55], [0.0, 8.56, 22.57], [-2.14, 2.14, 22.57], [-2.14, 2.18, 25.58], [0.01, 8.57, 25.62], [0.12, 8.59, 28.56], [-2.07, 2.19, 28.72], [-0.77, 10.02, 42.83], [-1.61, 4.95, 42.96], [-4.33, 6.31, 42.96], [-4.06, 8.87, 42.79], [0.27, 6.71, 42.79], [-2.19, 7.19, 41.82], [-3.57, 4.44, 40.57], [-0.06, 7.98, 40.54], [-2.84, 9.37, 40.55], [-0.35, 5.44, 40.58], [-4.69, 7.61, 40.58], [-0.68, 10.21, 39.43], [-2.09, 7.4, 38.29], [-4.9, 8.84, 38.31], [0.76, 6.01, 38.31], [-5.28, 6.35, 38.3], [-1.0, 4.21, 38.3], [-3.46, 4.65, 37.19], [-0.57, 10.44, 36.05], [-1.27, 5.45, 36.04], [-4.14, 6.89, 36.05], [-3.78, 9.37, 36.05], [0.51, 7.23, 36.05], [-1.99, 7.67, 34.85], [-3.33, 4.82, 33.73], [0.2, 8.47, 33.8], [-2.66, 9.92, 33.66], [-0.15, 5.99, 33.82], [-4.42, 8.1, 33.83], [-0.43, 10.65, 32.54], [-1.84, 7.96, 31.47], [-4.6, 9.29, 31.64], [0.83, 6.44, 31.38], [-5.11, 6.86, 31.22], [-0.84, 4.68, 31.74], [-2.98, 5.4, 30.77], [1.37, 3.6, 42.83], [-3.75, 11.37, 42.96], [2.09, 8.45, 42.96], [-1.92, 2.45, 42.79], [-6.15, 4.57, 42.79], [-0.05, 0.77, 41.82], [2.85, 6.58, 40.57], [-6.48, 5.84, 40.54], [-0.7, 2.95, 40.55], [-2.49, 11.86, 40.58], [1.72, 9.75, 40.58], [1.46, 3.8, 39.43], [0.05, 0.98, 38.29], [-2.76, 2.43, 38.31], [-5.66, 3.87, 38.31], [1.13, 8.49, 38.3], [-3.14, 10.63, 38.3], [2.96, 6.79, 37.19], [1.57, 4.02, 36.05], [-3.4, 11.86, 36.04], [2.28, 9.03, 36.05], [-1.64, 2.96, 36.05], [-5.91, 5.09, 36.05], [0.19, 1.22, 34.82], [3.03, 7.04, 33.79], [-6.2, 6.32, 33.64], [-0.45, 3.46, 33.85], [-6.55, 3.83, 33.77], [-2.25, 1.71, 33.69], [1.67, 4.3, 32.54], [0.23, 1.55, 31.42], [-2.75, 2.86, 31.01], [-5.48, 4.34, 31.53], [1.43, 8.9, 31.62], [-2.93, 11.16, 30.91], [3.03, 7.11, 30.63]], "largest_force_eV_per_A": 0.043}, "notes_on_the_results": {"warnings": ["r²SCAN all but closes LaP's gap, so its edges are less sure.", "The Fermi level has reached r²SCAN's own conduction band, whose carriers hold it back, so the barriers are less sure. The edges are read just behind the relaxed atoms.", "A negative barrier's size isn't reliable, since the edges were corrected after the charge had settled, and the k-mesh misses the band's extremum. It means that there is little or no barrier, and that the other is about the gap."]}, "run_times": ["structure search with the learned potential PET-MAD and D3 (152 atoms): 206 s on 16 vCPUs (AMD EPYC).", "r²SCAN+rVV10 potentials and edges of a bulk crystal in our DFT code (2 atoms): 5 s on 16 vCPUs (AMD EPYC).", "HSE06 band edges of a bulk crystal in our DFT code (2 atoms): 6 s on 16 vCPUs (AMD EPYC).", "r²SCAN+rVV10 relaxation of a slab in our DFT code, 5 runs (72 to 152 atoms): 55 to 518 s each on 16 vCPUs (AMD EPYC, Intel Xeon).", "r²SCAN+rVV10 single point of a slab in our DFT code, 2 runs (152 atoms): 194 to 281 s each on 60 vCPUs (AMD EPYC).", "r²SCAN+rVV10 single point of a slab in our DFT code, 3 runs (72 to 80 atoms): 66 to 100 s each on 16 vCPUs (AMD EPYC, Intel Xeon)."]}